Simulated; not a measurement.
{"title": "Ordered monolayers of R–Si(OH)₃ (R = butyl) on hydroxylated wurtzite ZnO(0001), with 5.6 bridging OH per nm²", "method": "Plane-wave PAW DFT in VASP 6.6.1, at 0 K with no vibrations. rev-vdW-DF2 relaxed the structures, and r²SCAN+rVV10, optB88-vdW and BEEF-vdW are single points on those. The three vdW-DFs use VASP's recommended PAW datasets at 500 eV, and r²SCAN+rVV10 harder ones at 600 eV. The single points have real-space projectors, a dipole correction and on a metal a finer mesh of k-points than the relaxations. Smearing is Gaussian, of 0.15 eV on a metal and otherwise 0.03, and energies are extrapolated to none. At each density, rigid molecules with extended chains were packed from random starts, the learned potential PET-MAD-S with D3 relaxed and varied the best of those, and DFT relaxed the lowest few. The free molecule is the lowest of up to four conformers, with its chain extended.", "known_errors": "This kind of calculation missed our marks against measured monolayers, each of which was compared at its measured density, or else at the one with the lowest energy per molecule. For 33 layers the change of work function was off by 0.5 to 0.6 eV (69 to 87%, by the functional), mostly too negative, which is about as poor as guessing one value. Only 8 of those were measured from a clean face, and there rev-vdW-DF2 was off by 0.4 eV (56%). The tilts of 22 were off by 23° (109%), mostly too large. The thicknesses of 13 were off by 18%, and the densities of 18 by 19%, both mostly too small. The energies are unchecked. A second, harder search of 55 random layers found a packing over 0.1 eV lower for 3 of them, by up to 0.3 eV (16%). It moved their changes of work function, which depend strongly on the packing, by about 0.14 eV (12%) on average, and by up to 1.6 eV. Finer k-points moved 16 layers' energies by at most 0.02 eV (0.3% on average). The layer is a perfect crystal with at most three molecules in its cell, on a flat face. So small a cell can space the heads unevenly, which overstates a layer's crowding. A real layer has disordered chains, domains and pinholes, and may rebuild the face, as thiolates do on Cu, Ag and Au by binding adatoms. The search started from the stated form of the head, with acidic protons free to move, so another form may be lower. No barrier to forming the layer, or to its falling apart, was calculated. The energies leave out the entropy that a gas loses on binding, and any solvent, so they don't by themselves say which density forms. Its silanols aren't condensed with each other, as a real silane layer's partly are.", "face": {"name": "hydroxylated wurtzite ZnO(0001), with 5.6 bridging OH per nm²", "made": "The slab was cut from the bulk crystal, with 4 bilayers, of which the lowest 2 are held. It has one OH for every two top Zn, at places that were sought with the learned potential PET-MAD and ranked in r²SCAN+rVV10. Its back has H on half of the O, which fills its bands. It keeps the lattice constants of r²SCAN+rVV10, and was relaxed again in each layer's own cell.", "caveat": "The slab is undoped, so the field of the crystal's spontaneous polarisation isn't screened by carriers."}, "molecule": {"formula": "C₄H₁₂O₃Si", "smiles": "O[Si](O)(O)CCCC", "R": "butyl"}, "equation": "O–H* + R–Si(OH)₃ → O–Si(OH)₂R* + H₂O", "notation": "* marks what is on the face, and a negative energy is downhill from the clean face and the gas. A tilt is from the face's normal, and the thickness runs from the clean face's highest atom to each molecule's highest, both other than H, and is averaged over the cell's molecules. The change of work function is that of the vacuum level over the face, against that under the slab. It leaves out band bending.", "layers": [{"molecules_per_nm²": 3.7, "area_per_molecule_Å²": 27.0, "molecules_in_the_cell": 2, "k_points": "2×3", "energy_of_the_equation_per_molecule_eV": {"rev-vdW-DF2": -1.79, "r²SCAN+rVV10": -1.88, "optB88-vdW": -2.0, "BEEF-vdW": -1.34}, "energy_per_area_in_rev-vdW-DF2_eV_per_nm²": -6.6, "change_of_work_function_eV": {"rev-vdW-DF2": 2.06, "r²SCAN+rVV10": 2.23, "optB88-vdW": 2.07, "BEEF-vdW": 2.12}, "tilt_of_each_tail_degrees": [60, 60], "thickness_Å": 5.3, "gauche_bonds_within_the_cell's_tails": 0, "each_molecule's_bonds_to_the_face_Å": ["Si–O 1.71, O–Zn 1.97, O–Zn 2.03", "Si–O 1.63, O–Zn 2.02"], "packings_relaxed_with_the_potential": 80, "DFT's_other_packings_above_it_eV_per_molecule": [0.05, 0.1], "doubts": ["Some of these results are doubtful; see the notes after them."], "notes_on_the_results": {"doubts": ["Protons moved as it relaxed. In each cell the molecules have given 2 to the face, where by the equation they give none. The values are of the relaxed structure.", "Protons have made water of 1 of the face's own O in each cell, which stays in the layer.", "One of the face's O has moved by 4.4 Å under the layer, and the values include that change of the face."]}}], "structure_of_one_layer": {"molecules_per_nm²": 3.7, "cell_Å": [[-5.587, 6.451, 0.0], [-5.587, -3.226, 0.0], [0.0, 0.0, 42.0]], "atoms_Å": ["O -4.73 1.58 1.96 held", "H -4.72 1.58 1.00 held", "O -7.50 -0.03 2.00 held", "Zn -3.69 3.19 2.63 held", "Zn -6.70 -1.64 2.59 held", "O -3.84 3.18 4.56 held", "O -6.57 -1.64 4.59 held", "Zn -4.72 1.56 5.27 held", "Zn -7.54 -0.03 5.17 held", "O -4.73 1.60 7.24", "O -7.55 -0.04 7.20", "Zn -3.81 3.22 7.93", "Zn -6.64 -1.68 7.84", "O -3.83 3.29 9.92", "O -6.67 -1.76 9.84", "Zn -4.70 1.62 10.64", "Zn -7.53 -0.07 10.45", "O -10.12 -1.21 12.55", "O -4.73 4.80 1.96 held", "H -4.72 4.80 1.00 held", "O -7.50 3.20 2.00 held", "Zn -9.28 3.19 2.63 held", "Zn -6.70 1.58 2.59 held", "O -9.42 3.18 4.56 held", "O -6.57 1.59 4.59 held", "Zn -4.72 4.79 5.27 held", "Zn -7.54 3.20 5.17 held", "O -4.73 4.82 7.23", "O -7.54 3.17 7.18", "Zn -9.37 3.19 7.93", "Zn -6.60 1.57 7.88", "O -9.36 3.20 9.93", "O -6.56 1.53 9.90", "Zn -4.81 4.87 10.64", "Zn -7.49 3.17 10.51", "O -6.85 3.22 12.43", "O -4.73 -1.65 1.96 held", "H -4.72 -1.65 1.00 held", "O -1.92 -0.03 2.00 held", "Zn -3.69 -0.04 2.63 held", "Zn -6.70 4.81 2.59 held", "O -3.84 -0.05 4.56 held", "O -6.57 4.81 4.59 held", "Zn -4.72 -1.66 5.27 held", "Zn -1.95 -0.03 5.17 held", "O -4.74 -1.66 7.25", "O -1.98 -0.05 7.16", "Zn -3.81 -0.02 7.90", "Zn -6.62 4.80 7.84", "O -3.88 -0.00 9.88", "O -6.61 4.80 9.80", "Zn -4.80 -1.64 10.43", "Zn -2.02 -0.11 10.61", "O 0.69 1.58 12.49", "H 0.62 0.58 12.68", "Si -6.76 4.80 13.09", "O -5.31 5.40 12.54", "O -8.00 5.62 12.41", "C -7.04 4.56 14.94", "C -5.88 4.61 15.94", "C -5.24 6.00 16.08", "C -4.07 6.02 17.06", "H -6.00 2.66 12.60", "H -9.52 5.14 12.67", "H -7.82 5.28 15.24", "H -7.52 3.56 14.98", "H -6.26 4.31 16.94", "H -5.10 3.88 15.67", "H -6.01 6.72 16.40", "H -4.89 6.34 15.08", "H -3.66 7.04 17.17", "H -4.38 5.67 18.05", "H -3.25 5.38 16.70", "Si -8.86 -0.66 13.43", "O -7.50 -0.66 12.38", "O -9.05 0.89 13.91", "C -8.39 -1.68 14.92", "C -7.87 -0.89 16.13", "C -6.59 -0.08 15.86", "C -6.03 0.55 17.14", "H -6.60 -0.92 12.70", "H -9.70 1.47 13.40", "H -9.26 -2.29 15.20", "H -7.62 -2.40 14.59", "H -8.65 -0.21 16.50", "H -7.67 -1.60 16.96", "H -6.82 0.71 15.12", "H -5.83 -0.74 15.40", "H -5.15 1.18 16.93", "H -6.79 1.19 17.62", "H -5.73 -0.22 17.86"]}, "run_times": ["rev-vdW-DF2 relaxation of a molecule in VASP, with the learned potential PET-MAD-S choosing the steps, 2 runs (20 atoms): 282 to 337 s each on 32 vCPUs (AMD EPYC).", "single points of a molecule in VASP, in rev-vdW-DF2, optB88-vdW, BEEF-vdW (20 atoms): 287 s on 32 vCPUs (AMD EPYC).", "single points of a molecule in VASP, in r²SCAN+rVV10 (20 atoms): 212 s on 32 vCPUs (Intel Xeon).", "rev-vdW-DF2 relaxation of a molecule in VASP, with the learned potential PET-MAD-S choosing the steps (3 atoms): 206 s on 8 vCPUs (AMD EPYC).", "single points of a molecule in VASP, in rev-vdW-DF2, optB88-vdW, BEEF-vdW (3 atoms): 410 s on 8 vCPUs (AMD EPYC).", "single points of a molecule in VASP, in r²SCAN+rVV10 (3 atoms): 295 s on 8 vCPUs (AMD EPYC).", "search over packings with the learned potential PET-MAD-S and D3 (91 atoms): 701 s on 32 vCPUs (Intel Xeon).", "rev-vdW-DF2 relaxation in VASP, with the learned potential PET-MAD-S choosing the steps, 6 runs (57 to 91 atoms): 257 to 1,830 s each on 32 vCPUs (AMD EPYC, Intel Xeon).", "single points in VASP, in rev-vdW-DF2, optB88-vdW, BEEF-vdW, 2 runs (57 to 91 atoms): 723 to 963 s each on 32 vCPUs (AMD EPYC).", "single points in VASP, in r²SCAN+rVV10, 2 runs (57 to 91 atoms): 840 to 1,263 s each on 32 vCPUs (AMD EPYC, Intel Xeon).", "single points in VASP, in rev-vdW-DF2, with spin (91 atoms): 563 s on 32 vCPUs (AMD EPYC)."]}